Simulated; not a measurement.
{"film": "amorphous InGaZnO₄ of low density (4.75 g/cm³)", "defect": "one F in place of an O", "series": "F atoms in place of O in amorphous InGaZnO₄ of low density (4.75 g/cm³), from site to site", "method": "Plane-wave PAW DFT in our DFT code, at the one k-point (¼, ¼, ¼) and at the film's own fixed lattice. r²SCAN found the structures, with the middle of a smooth cutoff at 330 eV in the searches and then at 540 eV. HSE06, DD-PBE0 and HISS are single points at those structures, at 510 eV. DD-PBE0 has 1/ε∞ = 0.337 of exact exchange, by the film's calculated ε∞, and HISS is a double range-separated hybrid. An even number of electrons was relaxed without spin, and then tested for a lower magnetic state in r²SCAN, but not in the hybrids. \"HSE06, relaxed\" is no single point, but has each structure converged again in HSE06. At each charge DFT relaxed starting structures about the site. Where a first round of those gave a form of the wanted sort, with an even number of electrons, a learned potential proposed more. The lowest form of that sort was taken, which needn't be the lowest in the cell. Where hops were searched, it then settled, step by step, into any lower minimum that it reaches with its charge kept, either over less than 0.2 eV or, if that minimum is no hop away, by a way no higher than its lowest hop. The film wasn't annealed about it. At +1 it's the ion F⁻ at the chosen O's site, or within 2.5 Å of it. At −1, r²SCAN searched for a form that traps two further electrons on metals, of which one lies within 4.2 Å of that site or of the ion. Where there is none, or the level (+1/−1) lies over the conduction edge, it's a shallow donor as far as this search shows, and any such trap is at most metastable. Its starts had the ion at or beside its site, so that form and level are for an ion that has had no time to diffuse away. Parting into a neutral vacancy and a distant ion is often lower, and is estimated apart, where both were calculated. That adds the vacancy's formation energy to that of the added ion that is its cell's lowest in r²SCAN, with no interaction or barrier. Charge 0 wasn't searched, since all three traps of one electron that we tested gave it to the band in a larger cell. A hop moves the defect by over 1.5 Å, or changes which anions are bonded to each other. It keeps its charge all the way, and in r²SCAN has a barrier back of at least 0.15 eV. Ways on which the charge leaves for a band weren't aimed at, and don't count. A move of under 2.5 Å counts only if the ion both loses a metal and gains one. Changing places with an O was hardly searched. A hop may only cross the void that it's in, and leaving that can take several times as much, so the lowest doesn't show how mobile it is. Its hops were aimed at places between the film's atoms. Most leave its own site vacant, though an O may move in. Those by way of a second vacancy, which may be far lower, weren't searched. A hop's barrier is r²SCAN's highest saddle over the start, with no zero-point energy or correction for images. Where it has several, those within 0.1 eV of that one were tested too, and some lower ones, as where its prefactor is large. Its rate adds the waiting time over any of them that lengthens the wait by a quarter or more in some method. An untested one may still be the slowest. A rate is along that one way, and counts no time in any minimum but the start. A hop's end may fall further. A single hop may be undone, so these aren't the activation energies of diffusion. Climbing-image nudged elastic bands (NEBs) ran towards the likeliest neighbouring minima. A saddle was sought at each hump, and any that converged was relaxed down both sides, until saddles, or NEBs with no hump, joined the two ends, or a few rounds had run. The lowest hops found are given, with each sort of end in turn. Rates are from harmonic transition-state theory with quantum modes and no thermal expansion, times Skodje and Truhlar's tunnelling factor for a parabolic barrier. A prefactor is one saddle's rate divided by exp(−barrier/kT), so it includes the zero-point energy, which the barrier leaves out. Every method's rate has r²SCAN's prefactor, in which any other mode within 15 cm⁻¹ of zero counts as 15. The modes are the whole cell's, at the lower cutoff. Structures and charges are r²SCAN's. A way that was still unjoined after a few rounds of NEBs was dropped, unless those put it under every joined hop, in which case more were run. In, Ga and Zn count as bonded to O, F or N within 2.65, 2.35 and 2.5 Å, and to Cl within 0.35 more. Two anions are bonded within 2.1 Å, or 2.3 with Cl. A metal's count of O leaves out an added O₂. Its bond to O is broken or made if it passes that length by 0.15 Å on both sides.", "film's_making": "The film is modelled by 8 cubic, periodic and stoichiometric cells of 168 atoms, with no surface and no hydrogen of their own. A learned potential cooled each from a melt, at 10 K/ps from 1,900 to 700 K, in a swollen box that it then released, which left it less dense, with wider voids. r²SCAN relaxed the cells to zero pressure, though a cube keeps a shear stress of about 1 GPa, and aged them: it put a vacancy (neutral, and +2) or a proton at each O, or a hydride beside each metal atom, relaxed, undid that and relaxed again, and kept any form that was over 0.04 eV lower with no O–O or metal–metal bond. A wider search can still find lower ones. A sputtered or ALD film isn't made so, and its structure may differ.", "known_errors": "At 14 sites of seven such defects in two compositions, r²SCAN's search was repeated with about twice the starts and paths. Two, of F and Cl in an O's place, found lower starts and hadn't ended. Of the others' 14 lowest barriers, eight stayed within 0.05 eV, and six fell, by 3 to 23%, so a lower hop is often missed. Converged again in cells four times as large, in r²SCAN at the lower cutoff, 13 barriers moved by 0.06 eV (root mean square; 4% of their mean), and one of them by about 20%. Another, which moves 26 atoms, didn't converge there. At the same structures, 94 r²SCAN barriers, none of them O₂'s, differed in VASP by 0.05 eV (root mean square; 4% of their mean), and the oxide ion's by 9%. Against the RPA at the same structures, 131 barriers of F, Cl, N₂ and the oxide ion differed by 8% in r²SCAN, 4% in HSE06, 5% in DD-PBE0 and 14% in HISS (root mean squares, over their mean of 1.3 eV). These defects' prefactors weren't tested, and nor was the harmonic approximation.", "lab_check": "We know of no measured barrier or rate that is surely this defect's, so these values are unchecked.", "cell": {"atoms": "In24 Ga24 Zn24 O96", "side_Å": 13.84, "film's_density_g/cm³": 4.75}, "site": "cell 6, site 84 (InGa2Zn), an O that was chosen at random, apart from its cell's others", "charges": [{"charge": "+1", "start": {"it_is": "a fluoride ion", "its_anions": [{"atom": "F", "its_metals_(and_how_many_O_each_has)": "Ga at 1.91 Å (3 O), Ga at 2.33 Å (4 O), In at 2.44 Å (5 O)", "Bader_charge_e": -0.8}]}, "search": "18 relaxations at neighbouring places, 18 NEBs and 23 saddles, some of which may be the same", "hops": [{"hop": "F moves to another place", "its_move_Å": 4.04, "its_metals": {"kept": "none", "lost": "InGa2", "gained": "Zn3"}, "from_its_site_at_the_start_and_the_end_Å": [0.2, 4.1], "an_O_ends_within_1_Å_of_where_it_was": false, "saddles_on_the_way": 1, "film's_change": {"furthest_move": "F by 4.04 Å", "move_over_0.5_Å": "1 F, 1 O, 1 Ga and 1 Zn", "bonds_broken": "1 Zn–O", "bonds_made": "1 Ga–O"}, "saddle": {"its_unstable_mode_moves_most": "F", "its_anions": [{"atom": "F", "its_metals_(and_how_many_O_each_has)": "Zn at 1.87 Å (3 O), Ga at 2.20 Å (4 O)", "Bader_charge_e": -0.77}], "atoms_within_3.5_Å_of_the_moving_F_xyz": "F 0.00 0.00 0.00; Zn 0.25 1.82 0.36; Ga 0.09 -1.27 1.79; O -0.85 0.18 2.35; O 0.13 -2.50 0.40; Zn -2.36 0.28 1.16; Ga -1.67 -2.67 0.37; O 1.54 2.04 1.90; O -2.88 -1.34 0.21; O 0.65 2.85 -1.31; O 2.53 0.53 -1.92; O -1.18 3.13 0.79", "imaginary_wavenumber_cm⁻¹": 123}, "end": {"it_is": "a fluoride ion", "its_anions": [{"atom": "F", "its_metals_(and_how_many_O_each_has)": "Zn at 1.94 Å (3 O), Zn at 2.11 Å (4 O), Zn at 2.31 Å (4 O)", "Bader_charge_e": -0.78}]}, "end_over_the_start_eV": {"r²SCAN": 0.18, "HSE06": 0.2, "DD-PBE0": 0.19, "HISS": 0.23, "HSE06, relaxed": 0.19}, "barrier_eV": {"r²SCAN": 1.29, "HSE06": 1.28, "DD-PBE0": 1.27, "HISS": 1.28, "HSE06, relaxed": 1.27}, "barrier's_range_across_methods": {"eV": 0.02, "percent_of_their_mean": 2}, "zero-point_change_eV": -0.01, "rates": {"100 °C": {"prefactor_THz": 22.0, "log10_of_the_rate_per_second": {"r²SCAN": -4.1, "HSE06": -3.9, "DD-PBE0": -3.9, "HISS": -3.9, "HSE06, relaxed": -3.8}, "range_in_decades": 0.3}, "250 °C": {"prefactor_THz": 24.0, "log10_of_the_rate_per_second": {"r²SCAN": 0.9, "HSE06": 1.1, "DD-PBE0": 1.1, "HISS": 1.0, "HSE06, relaxed": 1.1}, "range_in_decades": 0.2}, "400 °C": {"prefactor_THz": 25.0, "log10_of_the_rate_per_second": {"r²SCAN": 3.7, "HSE06": 3.8, "DD-PBE0": 3.8, "HISS": 3.8, "HSE06, relaxed": 3.9}, "range_in_decades": 0.2}}}], "barriers_of_the_other_hops_that_were_found,_in_r²SCAN_at_the_lower_cutoff_eV": [2.38, 2.4, 2.47], "notes": ["r²SCAN's search also met a minimum 0.33 eV under the start, with the defect 5.1 Å away and 6 of the atoms moved by over 0.5 Å."]}], "note_on_the_runs": "A run of rough relaxations has up to four, with the time of all and the steps of the longest.", "run_times": ["rough r²SCAN relaxations of a search, in our DFT code, 5 runs (168 atoms): 819 to 1,801 s each on 4 vCPUs (AMD EPYC, Intel Xeon).", "rough r²SCAN bands, with their saddles and descents, in our DFT code, 18 runs (168 atoms): 186 to 6,282 s each on 4 vCPUs (AMD EPYC, AMD EPYC 9755, Intel Xeon).", "r²SCAN saddle search and single point, in our DFT code (168 atoms): 329 s on 8 vCPUs (AMD EPYC 9755).", "single points in HSE06, DD-PBE0, HISS, with the search for lower states, in our DFT code, 2 runs (168 atoms): 45 to 46 s each on one H100.", "HSE06 saddle search and single point, in our DFT code (168 atoms): 33 s on one H100.", "r²SCAN relaxation and single point, in our DFT code (168 atoms): 310 s on 8 vCPUs (AMD EPYC 9755).", "HSE06 relaxation and single point, in our DFT code (168 atoms): 34 s on one H100.", "the whole cell's rough r²SCAN force constants, by finite differences, in our DFT code, 2 runs (168 atoms): 227 to 244 s each on one H100."]}